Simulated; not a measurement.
{"material": "amorphous Si₆₉Al₂₅Sc₆ oxynitride with 37% N", "family": "silicate, aluminate and oxynitride glasses", "design": {"Al": 25, "Mg": 0, "Sr": 0, "La": 0, "Y": 0, "Sc": 6, "Ta": 0, "Ti": 0, "nitrogen": 37}, "nominal_atomic_percent": {"Si": 26.98, "Al": 9.78, "Sc": 2.35, "O": 38.36, "N": 22.53}, "method": "One small cell of this glass, which a learned potential quenched from the melt. r²SCAN in the DFT code relaxed the atoms without spin, in a cell whose volume the potential had set, and HSE06 was run on the result. A gap lies between a cell's highest filled and lowest empty levels at Γ, so tail and defect states count. The formation energy is from the elements' crystals and O₂ and N₂ molecules, with no correction. The quench is many orders of magnitude faster than any real melt's, and the glass has no hydrogen or pores, so a deposited film may be denser or lighter. This composition may crystallise, unmix or lose nitrogen when it is really melted.", "check_against_measurements": "None of these values has been checked against measurements.", "atoms_in_the_cell": {"Al": 8, "N": 19, "O": 31, "Sc": 1, "Si": 23}, "shows_crystalline_order": false, "formation_energy_ev_per_atom": -2.158, "r2scan_gap_ev": 2.444, "hse06_gap_ev": 3.608, "relaxation": {"converged": true, "steps": 7, "energy_change_ev": -0.147, "largest_force_left_ev_per_angstrom": 0.049}, "structure_from_the_learned_potential": {"cubic_cell_side_angstrom": 10.044, "positions_angstrom": {"Al": [[3.514, 2.305, 2.741], [9.101, 9.519, 1.708], [8.132, 1.144, 0.019], [9.16, 2.416, 2.492], [1.125, 7.137, 1.286], [2.512, 5.061, 3.382], [2.708, 5.889, 6.411], [0.697, 2.08, 9.882]], "N": [[3.839, 4.276, 6.719], [2.678, 6.375, 0.624], [1.529, 7.153, 5.57], [6.276, 1.848, 6.081], [7.09, 5.52, 6.616], [7.793, 1.921, 3.68], [8.82, 5.071, 1.645], [9.751, 1.277, 1.202], [0.862, 4.122, 0.005], [1.598, 2.199, 6.665], [7.281, 7.578, 8.726], [7.911, 4.947, 9.426], [2.758, 9.416, 6.696], [9.743, 8.332, 7.475], [4.478, 8.279, 8.968], [8.886, 0.846, 6.289], [8.774, 5.757, 4.383], [7.431, 2.681, 1.092], [8.875, 3.298, 6.037]], "O": [[6.58, 0.455, 8.763], [9.671, 5.659, 7.036], [2.85, 3.938, 1.992], [0.173, 3.563, 3.3], [9.867, 6.874, 9.93], [8.133, 8.346, 5.254], [7.318, 0.242, 1.583], [3.343, 2.657, 4.438], [6.093, 4.914, 1.823], [0.859, 8.803, 1.875], [3.249, 8.88, 1.216], [8.884, 9.328, 9.927], [5.386, 5.541, 8.628], [1.852, 1.028, 9.035], [5.156, 1.83, 2.449], [3.507, 3.938, 9.491], [6.425, 6.807, 3.787], [9.429, 2.033, 8.61], [5.737, 3.004, 8.495], [8.589, 8.044, 2.657], [4.12, 1.297, 7.706], [5.158, 7.249, 1.405], [4.157, 6.989, 6.345], [0.497, 9.479, 5.032], [4.204, 5.716, 3.567], [1.881, 6.37, 7.913], [2.713, 8.967, 3.83], [5.592, 8.987, 6.945], [1.04, 5.972, 2.726], [2.047, 4.666, 5.082], [2.386, 1.084, 2.26]], "Sc": [[5.394, 5.587, 5.535]], "Si": [[8.046, 7.319, 3.982], [7.783, 1.958, 5.428], [2.464, 4.651, 0.443], [9.812, 2.15, 6.958], [2.701, 3.264, 5.771], [4.067, 8.405, 7.244], [9.256, 9.273, 6.031], [6.101, 8.848, 8.508], [5.452, 6.202, 2.575], [3.884, 7.614, 0.418], [2.312, 9.544, 2.338], [2.536, 0.935, 7.566], [4.585, 4.144, 8.298], [5.736, 1.617, 7.603], [8.922, 8.053, 8.958], [6.965, 5.864, 8.299], [9.68, 5.075, 3.108], [8.601, 4.993, 5.991], [9.513, 5.146, 0.037], [6.735, 1.625, 2.339], [7.376, 4.36, 0.968], [0.64, 6.946, 7.006], [1.929, 8.751, 5.268]]}}, "structure_relaxed_by_dft": {"cubic_cell_side_angstrom": 10.044, "positions_angstrom": {"Al": [[3.537, 2.277, 2.77], [9.089, 9.524, 1.696], [8.079, 1.17, 0.023], [9.219, 2.392, 2.542], [1.115, 7.14, 1.294], [2.521, 5.054, 3.376], [2.692, 5.881, 6.423], [0.685, 2.055, 9.857]], "N": [[3.832, 4.292, 6.741], [2.682, 6.4, 0.644], [1.524, 7.144, 5.571], [6.261, 1.871, 6.059], [7.087, 5.506, 6.609], [7.811, 1.922, 3.657], [8.813, 5.02, 1.643], [9.725, 1.29, 1.192], [0.868, 4.13, 0.007], [1.595, 2.194, 6.657], [7.287, 7.583, 8.7], [7.912, 4.939, 9.418], [2.734, 9.405, 6.715], [9.762, 8.326, 7.481], [4.494, 8.27, 8.965], [8.853, 0.842, 6.285], [8.796, 5.757, 4.382], [7.354, 2.659, 1.038], [8.856, 3.294, 6.011]], "O": [[6.572, 0.449, 8.741], [9.674, 5.656, 7.016], [2.865, 3.934, 1.992], [0.206, 3.566, 3.329], [9.853, 6.862, 9.939], [8.152, 8.339, 5.257], [7.321, 0.239, 1.573], [3.382, 2.643, 4.459], [6.098, 4.915, 1.838], [0.882, 8.814, 1.853], [3.302, 8.927, 1.226], [8.884, 9.336, 9.917], [5.383, 5.546, 8.623], [1.859, 1.011, 9.031], [5.152, 1.767, 2.475], [3.516, 3.957, 9.504], [6.439, 6.798, 3.8], [9.432, 2.062, 8.587], [5.733, 3.001, 8.482], [8.602, 8.053, 2.668], [4.098, 1.334, 7.678], [5.179, 7.248, 1.404], [4.135, 7.007, 6.373], [0.505, 9.486, 5.057], [4.211, 5.726, 3.564], [1.867, 6.344, 7.927], [2.707, 8.965, 3.833], [5.576, 9.014, 6.937], [1.028, 5.959, 2.715], [2.066, 4.666, 5.081], [2.367, 1.089, 2.301]], "Sc": [[5.393, 5.64, 5.57]], "Si": [[8.065, 7.317, 3.99], [7.763, 1.952, 5.403], [2.458, 4.668, 0.442], [9.796, 2.156, 6.933], [2.711, 3.26, 5.773], [4.06, 8.43, 7.253], [9.259, 9.279, 6.042], [6.1, 8.854, 8.492], [5.464, 6.206, 2.58], [3.902, 7.641, 0.44], [2.33, 9.549, 2.346], [2.528, 0.941, 7.56], [4.589, 4.134, 8.31], [5.712, 1.629, 7.565], [8.928, 8.058, 8.957], [6.964, 5.859, 8.299], [9.677, 5.055, 3.103], [8.612, 4.984, 5.976], [9.507, 5.13, 0.046], [6.731, 1.625, 2.322], [7.358, 4.335, 0.966], [0.651, 6.94, 7.014], [1.926, 8.74, 5.267]]}}, "run_times": ["a learned potential's quench at 7 K/ps in LAMMPS, 4 melts to a run, 4 runs (396 to 399 atoms): 4,995 to 5,116 s each on 4 vCPUs (AMD EPYC).", "a learned potential's quench of 6 small cells in LAMMPS (79 atoms): 211 s on 4 vCPUs (AMD EPYC).", "r²SCAN relaxation, 6 runs (77 to 82 atoms): 16 to 72 s each on 16 vCPUs (AMD EPYC, Intel Xeon).", "r²SCAN single point, 6 runs (77 to 82 atoms): 6 to 13 s each on 16 vCPUs (AMD EPYC, Intel Xeon).", "HSE06 single point, 6 runs (77 to 82 atoms): 11 to 17 s each on 16 vCPUs (AMD EPYC, Intel Xeon)."]}